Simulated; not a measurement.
{"formula": "MgNb2S4", "space_group": "Pnnm", "property": "pair of antisites", "of": {"defect": "Mg and Nb on each other's sites", "charge": 0}, "method": {"name": "r²SCAN supercell, relaxed in a fixed cell", "program": "dft", "known_error": "It wasn't checked against measurement; in our tests larger cells changed it by up to 0.52 eV, and may change it by more where the two atoms aren't neighbours or leave their sites."}, "notes": ["Two nearby atoms of unlike elements, from among Mg and Nb, were exchanged in a supercell of 84 atoms that repeats every 11.6 Å, and all atoms were relaxed in the fixed cell.", "Only the neutral defect was calculated, though in a crystal with a gap a charged one may cost less."], "values": {"energy_to_exchange_two_nearby_atoms_eV": 3.5}, "structure": {"cell": {"a": 5.802, "b": 12.895, "c": 3.386}, "sites": [["Mg", "2a", 0, 0, 0], ["Nb", "4g", 0.0077, 0.2519, 0], ["S", "4g", 0.3273, 0.8714, 0], ["S", "4g", 0.3261, 0.6275, 0]], "relaxed_in": "r²SCAN", "starting_structure": "a guess, made by putting other elements into another crystal's structure, and relaxing or resizing it with learned potentials"}, "ground_state": {"method": "r²SCAN", "program": "dft", "energy_above_hull_meV_per_atom": 0, "magnetic_order": "none"}, "notes_on_the_results": {"notes": ["The pair is Mg–Nb (3.25 Å), whose exchange takes 3.50 eV.", "The mean distance to the atoms that were nearest to each site goes from 2.55 to 2.55 Å with Nb on Mg's site (6 S) and from 2.50 to 2.54 Å with Mg on Nb's site (6 S, which end at 2.47 to 2.63 Å).", "The exchanged atoms' moments: Nb +1.2 μB, against +0.0 on its own site. Each is counted in a sphere whose size follows the atom's shortest bond, so part of a change can come from that. It has a moment of 3.94 μB. The crystal's gap in r²SCAN is 0.62 eV, and the swap leaves 3.0 empty states in it, about 0.2 eV above the valence band (from −0.3 to 0.4 eV in this cell). Electrons or holes crowd the band of so small a cell, and an estimate of that, 0.04 eV, has been taken off the energy.", "A learned potential (PET-OMat) gave DFT its first guess, and found no other low minimum by pushing the atoms around this pair, leaving aside any in which it goes back.", "The remaining notes are on the crystal's structure and ground state.", "At its size, the gap in r²SCAN is typically 20 to 40% too narrow, by our tests, and can be under half the real one."]}, "run_times": {"this_property": ["The learned potential PET-OMat, relaxations of a supercell with an antisite pair (84 atoms, 1 defect position): 23 s on 16 vCPUs (AMD EPYC).", "r²SCAN relaxation in a fixed cell, 3 runs (84 atoms, 8 k-points): from 16 s (4 steps) to 53 s (5 steps) on 16 vCPUs, summing to 1.8 min.", "r²SCAN single point, 2 runs (84 atoms, spin-polarised): 28 s (8 k-points) and 4.7 min (36 k-points) on 16 vCPUs.", "r²SCAN single point, 2 runs (14 atoms): 15 s (48 k-points) and 39 s (216 k-points) on 4 vCPUs (Intel Xeon).", "Together these used 2.0 vCPU-hours.", "Its runs, timed or not, include those on the perfect crystal."]}}